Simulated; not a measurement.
{"formula": "FrCeAgS3", "space_group": "Cmcm", "property": "effective masses", "method": {"name": "r²SCAN+rVV10 without spin–orbit coupling or phonons, as the bare bands' conductivity masses, averaged over each edge's carriers at 300 K", "program": "The DFT code and BoltzTraP2 26.3.1"}, "notes": ["A carrier's mass is the harmonic mean over directions.", "The distance to the next band is the least at one k-point, among the states within 0.1 eV of the edge.", "A density-of-states mass gives the effective density of states at 300 K, and can lie under the conductivity mass where a band isn't parabolic.", "Spin–orbit coupling on its heavy atoms can change the masses markedly.", "Values are capped at 50 mₑ. A heavier mass is only rough, and the interpolation's noise can make it far too light.", "Coordinates of k are in the reciprocal axes of the conventional cell.", "The remaining notes are on the crystal's structure and ground state.", "Nearly all the compounds of Fr from which the hull is built are copies of like elements' compounds, so a missing competing phase is likelier than usual.", "r²SCAN leaves the 4f electron of trivalent Ce at the Fermi level, which can make an insulator a metal. A partly filled 4f shell has several states in r²SCAN, and a calculation can end in one that is up to 0.1 eV per atom above the lowest.", "r²SCAN+rVV10 puts Cu's and Ag's filled d levels too high, so such a compound's gap is typically 0.6 to 1.1 eV too narrow, and can close.", "With spin–orbit coupling a gap in r²SCAN+rVV10 is usually too narrow, so it needn't be nearer the real one than the gap without."], "caution": "Some of these results are doubtful; see the notes after them.", "values": {"electron_mass_mₑ": "over 50", "electron_masses_by_direction_mₑ": {"along a": 34, "along c": "over 50", "along b": "over 50"}, "electron_density_of_states_mass_mₑ": 32, "effective_density_of_conduction_states_at_300_K_per_cm3": 4.6e+21, "conduction_bottom_at": "zone-boundary point k = (0, 1, 0)", "distance_to_the_next_conduction_band_eV": 0.0, "hole_mass_mₑ": 1.5, "hole_masses_by_direction_mₑ": {"along a": 1.1, "along c": 1.8, "along b": 1.9}, "hole_density_of_states_mass_mₑ": 2.2, "effective_density_of_valence_states_at_300_K_per_cm3": 8.4e+19, "valence_top_at": "near k = (0, 1, 0.25)", "distance_to_the_next_valence_band_eV": 0.0}, "structure": {"cell": {"a": 4.156, "b": 15.364, "c": 10.582}, "sites": [["Fr", "4c", 0, 0.2587, 0.25], ["Ag", "4c", 0, 0.5423, 0.25], ["Ce", "4a", 0, 0, 0], ["S", "4c", 0, 0.9464, 0.25], ["S", "8f", 0, 0.3851, 0.5402]], "relaxed_in": "r²SCAN+rVV10", "starting_structure": "a guess, made by putting other elements into another crystal's structure, with its cell estimated from like compounds, by learned potentials and a fit to DFT's volumes"}, "ground_state": {"method": "r²SCAN+rVV10", "program": "dft", "energy_above_hull_meV_per_atom": 0, "magnetic_order": "none"}, "notes_on_the_results": {"notes": ["Electrons, whose edge lies at the zone-boundary point k = (0, 1, 0): 34.2 mₑ along a, 84 along c and 1900 along b, with a harmonic mean of 72. Their density-of-states mass, with all bands and valleys, is 32.2 mₑ. At the edge's own wavevector, the next band lies 0.01 eV higher. Among the states within 0.1 eV of the edge, that vertical distance falls to zero.", "HSE06 puts the conduction bottom at zone-boundary point k = (0.5, 0.5, 0), so the electrons' masses may differ from these.", "The gap of these bands, 0.98 eV, is well under HSE06's with spin–orbit coupling, 1.68, so their edges may be other states than the real ones, or have other shapes.", "The conduction band may be cerium's 4f, which r²SCAN misplaces.", "The remaining notes are on the crystal's structure and ground state.", "Its Ce comes out tetravalent, with no moment, which is doubtful in a compound without N, O, F or Cl: in our tests Ce was trivalent in all 30 such compounds that had a gap and a measured structure, though most of their formulas ask for that. So the real crystal, if it exists, may have moments on Ce, and then a narrower gap or none, whatever the method's usual error."], "on_the_method": {"known_error": "We have no test on bands as narrow as its electrons', whose masses depend strongly on the functional, and whose real carriers often hop as small polarons."}}, "run_times": {"this_property": ["r²SCAN+rVV10 single point with band energies, 6 runs (12 atoms, 80 k-points): from 35 s (bands at 42 k-points) to 72 s (bands at 248 k-points) on 16 vCPUs (Intel Xeon), summing to 5.4 min.", "r²SCAN+rVV10 single point with band energies (12 atoms, 80 k-points, bands at 1 k-point): 93 s on 4 vCPUs (Intel Xeon).", "BoltzTraP2, band interpolation and Boltzmann transport (12 atoms, 19 bands, 611 irreducible k-points): 16 s on 4 vCPUs (AMD EPYC).", "Together these used 94 vCPU-minutes."]}}